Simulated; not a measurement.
{"series": "Competing phases: perovskite CaTiO₃ with 4 K for Ca in 8 formula units, made neutral, with its cations in a quasi-random order, stress-free", "what_changes": "what makes it neutral", "about": "These values are gathered from the members' own records, and the series may have further members that aren't given here. A pair of members is compared in the methods that have both. The methods disagree on it if two put it in opposite orders, each by more than any stated margin, and it's otherwise too close to tell if one is within that margin. Signs are counted likewise. A percentage is null where the mean size is within the margin. Agreement between methods doesn't show that they're right.", "quantities": [{"quantity": "its energy over the compounds into which it could split, in meV per formula unit", "methods_and_checks": ["DFT in VASP at 0 K, in small ordered cells, from structures that the learned potential PET-MAD proposed. Each functional has its own relaxations, but for HSE06, which is on the r²SCAN+rVV10 structures. For such cells it has no check against measurements. A doped cell is one arrangement in one shape of cell, either of which can decide the sign of a change."], "members": [{"member": "4 Nb for Ti", "note": "As the cell repeats, its added K and Nb atoms form an endless network of sites under 4 Å apart. ", "r²SCAN+rVV10": 177.6, "PBEsol": 167.4, "LDA": 177.6, "HSE06": 172.9}, {"member": "4 Ta for Ti", "note": "As the cell repeats, its added K and Ta atoms form an endless network of sites under 4 Å apart. ", "r²SCAN+rVV10": 174.2, "PBEsol": 171.9, "LDA": 188.9, "HSE06": 164.5}], "agreement": {"margin": 1.5, "all methods": {"on_each_member's_sign": {"agree": 2, "disagree": 0}, "on_each_pair's_order": {"agree": 0, "disagree": 1}}, "PBEsol against r²SCAN+rVV10": {"on_each_member's_sign": {"agree": 2, "disagree": 0}, "on_each_pair's_order": {"agree": 0, "disagree": 1}, "mean_difference": -6.25, "mean_absolute_difference_as_percent_of_the_mean_size": 3.6, "mean_absolute_difference_in_changes_between_members_as_percent_of_their_mean_size": 232.4}, "LDA against r²SCAN+rVV10": {"on_each_member's_sign": {"agree": 2, "disagree": 0}, "on_each_pair's_order": {"agree": 0, "disagree": 1}, "mean_difference": 7.35, "mean_absolute_difference_as_percent_of_the_mean_size": 4.2, "mean_absolute_difference_in_changes_between_members_as_percent_of_their_mean_size": 432.4}, "HSE06 against r²SCAN+rVV10": {"on_each_member's_sign": {"agree": 2, "disagree": 0}, "on_each_pair's_order": {"agree": 1, "disagree": 0}, "mean_difference": -7.2, "mean_absolute_difference_as_percent_of_the_mean_size": 4.1, "mean_absolute_difference_in_changes_between_members_as_percent_of_their_mean_size": 147.1}}}]}